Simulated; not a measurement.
{"formula": "HfMnIn5", "space_group": "P4/mmm", "property": "plasma frequency and Fermi velocity", "method": {"name": "r²SCAN", "program": "The DFT code and BoltzTraP2 26.3.1", "known_error": "In our tests on 28 metals, its plasma frequencies missed the measured ones by 13% in the median and were mostly too high, most of all in the magnets Fe and FeSn, at 1.7 and 2.6 times the measured."}, "notes": ["BoltzTraP2 interpolated the bands from 8905 irreducible k-points. The sums over the Fermi surface are at 300 K, without spin–orbit coupling. The plasma frequency is Drude's, unscreened. All electrons are taken to have one mean free path λ, which isn't calculated. Correlations that make electrons heavier are left out.", "These are the figures of the magnetic order that is given, and can change much with that order.", "The remaining notes are on the crystal's structure and ground state.", "r²SCAN can give a metal moments that are too large, or that the real one lacks, and can choose the wrong order."], "structure": {"cell": {"a": 4.614, "c": 7.288}, "sites": [["Hf", "1a", 0, 0, 0], ["Mn", "1b", 0, 0, 0.5], ["In", "1c", 0.5, 0.5, 0], ["In", "4i", 0, 0.5, 0.2923]], "relaxed_in": "r²SCAN", "starting_structure": "a guess, made by putting other elements into a known structure and scaling its cell"}, "values": {"plasma_frequency_eV": 3.25, "rms_fermi_velocity_1e5_m_per_s": 5.02, "resistivity_times_mean_free_path_1e-16_ohm_m2": 25.4, "lowest_plasma_frequency_eV": 3.13, "highest_plasma_frequency_eV": 3.49, "resistivity_times_mean_free_path_along_best_axis_1e-16_ohm_m2": 23.0, "resistivity_times_mean_free_path_along_worst_axis_1e-16_ohm_m2": 26.7}, "ground_state": {"method": "r²SCAN", "program": "dft", "energy_above_hull_meV_per_atom": 73, "magnetic_order": "antiferromagnetic"}, "notes_on_the_results": {"notes": ["The plasma frequency is 3.13 eV in the ab plane and 3.49 along c, with a root mean square of 3.25. On their own k-mesh, these sums have 0.36 states per eV and atom at the Fermi level.", "The resistivity times λ is 26.7 × 10⁻¹⁶ Ω m² in the ab plane and 23.0 along c, with a harmonic mean of 25.4."]}, "run_times": {"this_property": ["r²SCAN single point with band energies, 27 runs (14 atoms, 288 k-points, spin-polarised): from 24 s (bands at 30 k-points) to 2.1 min (bands at 810 k-points) on 16 vCPUs (AMD EPYC), summing to 40 min.", "BoltzTraP2, band interpolation and Boltzmann transport, 6 runs (14 atoms, 12 bands): from 5 s (30 irreducible k-points) to 1.9 min (3,112 irreducible k-points) on 4 vCPUs (AMD EPYC), summing to 2.8 min.", "BoltzTraP2, band interpolation and Boltzmann transport (14 atoms, 12 bands, 8,905 irreducible k-points): 7.0 min on 32 vCPUs (AMD EPYC).", "Together these used 15 vCPU-hours."]}}